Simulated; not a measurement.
{"material": "R-3m Sr₃P₂O₈(0001) on P6₃mc ZnO(10-10)", "family": "junctions of semiconductors and insulators", "design": {"substrate": "ZnO", "film": "Sr3P2O8", "fit": 1}, "method": "One abrupt interface between two stoichiometric slabs in vacuum, at 0 K, with the film strained to the substrate. Indices are on the axes of each space group's standard setting. Each crystal was relaxed beforehand in r²SCAN+rVV10 in VASP. The learned potential PET-MAD ranked its faces and endings, and with D3 chose the arrangement, and but for magnetic metals and some other magnets set the film's thinning and inner displacements and each slab's far face, which DFT holds as they are. r²SCAN+rVV10 in our DFT code (PAW, 480 eV, dipole correction) relaxed up to 6 Å on each side of the interface, and the same atoms of each slab alone, for up to three pairs of endings. The values are those of the pair with the highest work of separation less the cost of its two cuts, which is the potential's less what the bare slabs gain in DFT. Band edges are those of the unstrained bulk crystals in HSE06, plus any spin–orbit shift from r²SCAN in VASP, lined up by the atoms' potentials in each slab's middle, and followed to the interface along any field there.", "check_against_measurements": {"summary": "The valence offsets were compared with published measurements on 103 pairs, whatever face was measured, and the conduction offsets on 40, many of them derived from measured gaps. They were 0.91 and 0.93 eV off (root mean square). Half of the valence offsets were within 0.38 eV, but 19 missed by over 1 eV, and the worst by 3.9 eV. Sorted afterwards, those with a face that is said to be made neutral by a partly filled plane, or with a warning of a field, did no better than predicting no change, and those with a gap of over 6 eV were about 1.2 eV off. The work and the dipole are unchecked. About a fifth of the library was added after this comparison: most of its magnets, ordered alloys and semimetals, every crystal of over 24 atoms, and those with Pr, Nd or a noble gas.", "properties": {"valence offset": {"bar": "missed, with a mean error in a change of 0.92 eV, against a bar of 0.35 and 1.76 for predicting no change", "least_change_taken_as_resolved": "0.95 eV"}, "conduction offset": {"bar": "missed, with a mean error in a change of 0.70 eV, against a bar of 0.35 and 1.42 for predicting no change", "least_change_taken_as_resolved": "0.95 eV"}}}, "known_limit": "Our DFT code often warns that a k-mesh, which is shifted off Γ, lacks the crystal's symmetry. For 107 bulk crystals with that warning, the HSE06 gaps were within 0.1 eV of VASP's. Its effect on the slabs is untested.", "warnings": ["Nothing tests how far the two crystals would react in time, or whether this interface could be grown. Other faces, endings or oxygen contents can give very different values."], "substrate": {"formula": "ZnO", "space_group": "P6_3mc", "lattice_lengths_A": [3.232, 3.232, 5.202], "face": "(10-10)", "cells_in_the_ending": 1, "outer_planes_before_relaxing": "ZnO, ZnO at 0.9 Å, ZnO at 2.8 Å", "on_the_relaxed_bare_face": "each element's outermost atom lies at a depth of 0.0 Å for O and 0.3 Å for Zn", "hse06_gap_eV": 2.52, "r2scan_rvv10_gap_without_spin_orbit_coupling_eV": 1.19, "spin_orbit_coupling_included": true, "bare_ionisation_energy_eV": 7.07, "bare_electron_affinity_eV": 4.55}, "film": {"formula": "Sr3P2O8", "space_group": "R-3m", "lattice_lengths_A": [5.363, 5.363, 19.742], "face": "(0001)", "cells_in_the_ending": 1, "outer_planes_before_relaxing": "Sr, O₃ at 0.5 Å, P at 1.1 Å, SrO₂ at 2.5 Å", "on_the_relaxed_bare_face": "each element's outermost atom lies at a depth of 0.0 Å for Sr, 0.3 Å for O and 0.9 Å for P", "note": "The lattice lengths are the unstrained crystal's, and the bare levels the strained film's.", "hse06_gap_eV": 7.53, "r2scan_rvv10_gap_without_spin_orbit_coupling_eV": 6.48, "spin_orbit_coupling_included": true, "bare_ionisation_energy_eV": 5.42, "bare_electron_affinity_eV": -2.11}, "fit": "2 cells of Sr₃P₂O₈(0001) on 3 of ZnO(10-10), with [1-210] along [0001], in 50.4 Å² and 174 atoms; the film is strained by +4.4% and −3.0% in the plane and +0.0% along its normal", "values": {"valence_offset_eV": -0.41, "conduction_offset_eV": 4.61, "work_of_separation_J_per_m2": 0.97, "shortest_distance_across_A": 2.06, "interface_dipole_eV": -2.06, "alignment": "straddling (type I), with the lower conduction edge in ZnO and the higher valence edge in ZnO"}, "standard_errors": {}, "definitions": {"valence_offset_eV": "The film's valence edge less the substrate's.", "conduction_offset_eV": "The film's conduction edge less the substrate's.", "work_of_separation_J_per_m2": "The energy to part the interface into two relaxed slabs, with the film still strained.", "shortest_distance_across_A": "The shortest distance between an atom of the substrate and one of the film.", "interface_dipole_eV": "How far joining raises the film's levels against the substrate's, from where a common vacuum level puts them."}, "search": ["the learned potential PET-MAD, with D3's dispersion, relaxed 32 placings, and has a work of separation of 0.99 J/m² for this one", "ZnO ends, before relaxing and in one cell of its face, in ZnO, ZnO at 0.9 Å, ZnO at 2.8 Å", "Sr₃P₂O₈ ends, before relaxing and in one cell of its face, in Sr, O₃ at 0.5 Å, P at 1.1 Å, SrO₂ at 2.5 Å"], "other_endings": [], "bonding": "shortest distance across 2.06 Å (O–Zn, the film's atom first); contacts within 1.17 times their covalent radii and 0.7 Å of both atoms' shortest: O–Zn 4.0 per nm² at 2.06–2.10 Å, Sr–O 7.9 per nm² at 2.41–2.87 Å, Sr–Zn 4.0 per nm² at 3.00–3.07 Å", "structure": {"cell_A": [[0.0, 5.202, 0.0], [-9.696, 0.0, 0.0], [0.0, 0.0, 53.76]], "symbols": "Zn O Zn O Zn O Zn O Zn O Zn O Zn O Zn O Zn O Zn O Zn O Zn O Zn O Zn O Zn O Zn O Zn O Zn O Zn O Zn O Zn O Zn O Zn O Zn O Zn O Zn O Zn O Zn O Zn O Zn O Zn O Zn O Zn O Zn O Zn O Zn O Zn O Zn O Zn O Zn O Zn O Zn O Zn O Zn O Zn O Zn O Zn O Zn O Sr O O O P O Sr O P O O O Sr Sr O O O P O Sr O P O O O Sr Sr O O O P O Sr O P O O O Sr Sr O O O P O Sr O P O O O Sr Sr O O O P O Sr O P O O O Sr Sr O O O P O Sr O P O O O Sr", "substrate_atoms": 96, "positions_from_the_learned_potential_A": [[-4.86, 5.03, 7.01], [-4.85, 3.22, 6.69], [-3.23, 2.61, 7.49], [-3.24, 0.64, 7.62], [-3.23, 5.19, 9.52], [-3.23, 3.23, 9.45], [-4.85, 2.62, 10.36], [-4.85, 0.64, 10.4], [-4.85, 0.0, 12.25], [-4.85, 3.23, 12.25], [-3.23, 2.6, 13.18], [-3.23, 0.63, 13.18], [-3.23, 0.0, 15.05], [-3.23, 3.23, 15.05], [-4.85, 2.6, 15.98], [-4.85, 0.63, 15.98], [-4.85, 0.0, 17.85], [-4.85, 3.23, 17.85], [-3.23, 2.6, 18.78], [-3.23, 0.63, 18.78], [-3.23, 0.0, 20.65], [-3.23, 3.23, 20.65], [-4.85, 2.6, 21.58], [-4.85, 0.63, 21.58], [-4.86, 5.19, 23.45], [-4.86, 3.2, 23.47], [-6.54, 2.56, 24.29], [-6.48, 0.6, 24.36], [-3.16, 5.18, 26.22], [-3.13, 3.2, 26.17], [-4.86, 2.57, 26.45], [-4.84, 0.71, 26.9], [-1.62, 5.03, 7.01], [-1.62, 3.22, 6.69], [-0.0, 2.61, 7.49], [-0.01, 0.64, 7.62], [-0.0, 5.19, 9.52], [-0.0, 3.23, 9.45], [-1.62, 2.62, 10.36], [-1.62, 0.64, 10.4], [-1.62, 0.0, 12.25], [-1.62, 3.23, 12.25], [-0.0, 2.6, 13.18], [-0.0, 0.63, 13.18], [-0.0, 0.0, 15.05], [-0.0, 3.23, 15.05], [-1.62, 2.6, 15.98], [-1.62, 0.63, 15.98], [-1.62, 0.0, 17.85], [-1.62, 3.23, 17.85], [-0.0, 2.6, 18.78], [-0.0, 0.63, 18.78], [-0.0, 0.0, 20.65], [-0.0, 3.23, 20.65], [-1.62, 2.6, 21.58], [-1.62, 0.63, 21.58], [-1.6, 5.19, 23.42], [-1.54, 3.22, 23.46], [-3.16, 2.56, 24.26], [-3.22, 0.6, 24.32], [-9.68, 5.16, 26.13], [-9.67, 3.17, 26.51], [-1.67, 2.41, 27.24], [-1.56, 0.5, 27.11], [-8.09, 5.03, 7.01], [-8.08, 3.22, 6.69], [-6.47, 2.61, 7.49], [-6.47, 0.64, 7.62], [-6.47, 5.19, 9.52], [-6.47, 3.23, 9.45], [-8.08, 2.62, 10.36], [-8.08, 0.64, 10.4], [-8.08, 0.0, 12.25], [-8.08, 3.23, 12.25], [-6.46, 2.6, 13.18], [-6.46, 0.63, 13.18], [-6.46, 0.0, 15.05], [-6.46, 3.23, 15.05], [-8.08, 2.6, 15.98], [-8.08, 0.63, 15.98], [-8.08, 0.0, 17.85], [-8.08, 3.23, 17.85], [-6.46, 2.6, 18.78], [-6.46, 0.63, 18.78], [-6.46, 0.0, 20.65], [-6.46, 3.23, 20.65], [-8.08, 2.6, 21.58], [-8.08, 0.63, 21.58], [-8.08, 5.2, 23.42], [-8.15, 3.23, 23.46], [-9.68, 2.61, 24.55], [-9.69, 0.65, 24.32], [-6.55, 5.2, 26.29], [-6.58, 3.22, 26.19], [-7.97, 2.41, 27.38], [-8.16, 0.53, 27.16], [-8.17, 1.6, 47.07], [-5.85, 0.27, 46.74], [-5.81, 2.97, 46.76], [-8.01, 4.19, 46.61], [-6.52, 4.21, 46.17], [-8.21, 1.59, 44.77], [-4.97, 1.62, 44.77], [-6.39, 4.19, 44.63], [-8.17, 1.6, 43.24], [-4.05, 2.95, 42.71], [-4.04, 0.26, 42.72], [-6.69, 1.6, 42.77], [-6.52, 4.21, 42.21], [-4.85, 1.6, 40.65], [-7.38, 2.86, 40.13], [-7.36, 0.35, 40.13], [-4.72, 4.21, 40.06], [-3.24, 4.2, 39.59], [-4.95, 1.61, 38.22], [-6.5, 4.21, 38.14], [-3.18, 4.2, 38.06], [-4.9, 1.61, 36.69], [-5.61, 0.35, 36.15], [-5.63, 2.86, 36.15], [-3.42, 1.6, 36.21], [-3.29, 4.21, 35.63], [-6.47, 4.21, 34.07], [-4.1, 2.79, 33.63], [-4.1, 0.27, 33.64], [-6.29, 1.53, 33.5], [-4.8, 1.53, 33.08], [-6.53, 3.77, 31.54], [-8.06, 1.71, 31.52], [-4.64, 1.48, 31.57], [-6.47, 4.09, 30.03], [-7.43, 3.12, 29.25], [-6.9, 0.33, 29.79], [-5.02, 3.88, 29.53], [-4.62, 1.28, 29.23], [-3.32, 4.2, 47.07], [-1.01, 2.87, 46.74], [-0.96, 0.37, 46.76], [-3.16, 1.59, 46.61], [-1.67, 1.6, 46.17], [-3.36, 4.2, 44.77], [-0.12, 4.22, 44.77], [-1.55, 1.59, 44.63], [-3.32, 4.21, 43.24], [-8.9, 0.35, 42.71], [-8.89, 2.86, 42.72], [-1.84, 4.2, 42.77], [-1.68, 1.61, 42.21], [-0.0, 4.21, 40.65], [-2.53, 0.26, 40.13], [-2.51, 2.95, 40.13], [-9.57, 1.61, 40.06], [-8.09, 1.6, 39.59], [-0.1, 4.21, 38.22], [-1.65, 1.61, 38.14], [-8.03, 1.6, 38.06], [-0.05, 4.21, 36.69], [-0.76, 2.95, 36.15], [-0.78, 0.26, 36.15], [-8.27, 4.2, 36.21], [-8.14, 1.61, 35.63], [-1.62, 1.6, 34.07], [-8.92, 0.33, 33.6], [-8.95, 3.02, 33.54], [-1.44, 4.32, 33.43], [-9.64, 4.3, 32.99], [-1.71, 2.12, 31.62], [-3.32, 4.06, 31.56], [-9.49, 4.37, 31.48], [-1.57, 1.72, 30.16], [-2.25, 0.37, 29.93], [-2.27, 2.76, 29.21], [-0.1, 1.71, 29.72], [-9.68, 4.53, 29.05]], "relaxed_positions_A": [[-4.86, 5.03, 7.01], [-4.85, 3.22, 6.69], [-3.23, 2.61, 7.49], [-3.24, 0.64, 7.62], [-3.23, 5.19, 9.52], [-3.23, 3.23, 9.45], [-4.85, 2.62, 10.36], [-4.85, 0.64, 10.4], [-4.85, 0.0, 12.25], [-4.85, 3.23, 12.25], [-3.23, 2.6, 13.18], [-3.23, 0.63, 13.18], [-3.23, 0.0, 15.05], [-3.23, 3.23, 15.05], [-4.85, 2.6, 15.98], [-4.85, 0.63, 15.98], [-4.85, 0.0, 17.85], [-4.85, 3.23, 17.85], [-3.23, 2.6, 18.78], [-3.23, 0.63, 18.78], [-3.23, 0.0, 20.65], [-3.23, 3.23, 20.65], [-4.85, 2.6, 21.58], [-4.85, 0.63, 21.58], [-4.86, 5.2, 23.46], [-4.86, 3.21, 23.47], [-6.55, 2.57, 24.3], [-6.49, 0.61, 24.36], [-3.16, 5.19, 26.23], [-3.13, 3.21, 26.16], [-4.86, 2.59, 26.47], [-4.84, 0.73, 26.89], [-1.62, 5.03, 7.01], [-1.62, 3.22, 6.69], [-0.0, 2.61, 7.49], [-0.01, 0.64, 7.62], [-0.0, 5.19, 9.52], [-0.0, 3.23, 9.45], [-1.62, 2.62, 10.36], [-1.62, 0.64, 10.4], [-1.62, 0.0, 12.25], [-1.62, 3.23, 12.25], [0.0, 2.6, 13.18], [0.0, 0.63, 13.18], [0.0, 0.0, 15.05], [0.0, 3.23, 15.05], [-1.62, 2.6, 15.98], [-1.62, 0.63, 15.98], [-1.62, 0.0, 17.85], [-1.62, 3.23, 17.85], [0.0, 2.6, 18.78], [0.0, 0.63, 18.78], [0.0, 0.0, 20.65], [0.0, 3.23, 20.65], [-1.62, 2.6, 21.58], [-1.62, 0.63, 21.58], [-1.6, 5.19, 23.42], [-1.53, 3.22, 23.46], [-3.16, 2.56, 24.26], [-3.22, 0.61, 24.32], [-9.68, 5.17, 26.12], [-9.67, 3.17, 26.51], [-1.67, 2.41, 27.24], [-1.55, 0.5, 27.11], [-8.09, 5.03, 7.01], [-8.08, 3.22, 6.69], [-6.47, 2.61, 7.49], [-6.47, 0.64, 7.62], [-6.47, 5.19, 9.52], [-6.47, 3.23, 9.45], [-8.08, 2.62, 10.36], [-8.08, 0.64, 10.4], [-8.08, 0.0, 12.25], [-8.08, 3.23, 12.25], [-6.46, 2.6, 13.18], [-6.46, 0.63, 13.18], [-6.46, 0.0, 15.05], [-6.46, 3.23, 15.05], [-8.08, 2.6, 15.98], [-8.08, 0.63, 15.98], [-8.08, 0.0, 17.85], [-8.08, 3.23, 17.85], [-6.46, 2.6, 18.78], [-6.46, 0.63, 18.78], [-6.46, 0.0, 20.65], [-6.46, 3.23, 20.65], [-8.08, 2.6, 21.58], [-8.08, 0.63, 21.58], [-8.08, 5.2, 23.43], [-8.15, 3.23, 23.45], [-9.68, 2.61, 24.56], [-9.69, 0.66, 24.32], [-6.55, 5.2, 26.3], [-6.59, 3.22, 26.19], [-7.97, 2.41, 27.4], [-8.17, 0.54, 27.16], [-8.17, 1.6, 47.07], [-5.86, 0.27, 46.74], [-5.81, 2.97, 46.76], [-8.01, 4.19, 46.6], [-6.52, 4.2, 46.17], [-8.21, 1.59, 44.77], [-4.97, 1.61, 44.77], [-6.4, 4.19, 44.63], [-8.17, 1.6, 43.24], [-4.05, 2.95, 42.71], [-4.05, 0.26, 42.72], [-6.69, 1.6, 42.77], [-6.53, 4.2, 42.21], [-4.85, 1.6, 40.65], [-7.38, 2.85, 40.13], [-7.36, 0.35, 40.13], [-4.72, 4.21, 40.06], [-3.24, 4.2, 39.59], [-4.95, 1.6, 38.22], [-6.5, 4.21, 38.14], [-3.19, 4.2, 38.06], [-4.9, 1.6, 36.69], [-5.61, 0.35, 36.14], [-5.63, 2.85, 36.15], [-3.42, 1.6, 36.21], [-3.29, 4.2, 35.63], [-6.47, 4.2, 34.07], [-4.09, 2.78, 33.63], [-4.11, 0.25, 33.63], [-6.29, 1.53, 33.48], [-4.8, 1.52, 33.08], [-6.51, 3.77, 31.53], [-8.07, 1.71, 31.52], [-4.62, 1.48, 31.56], [-6.47, 4.09, 30.02], [-7.45, 3.14, 29.26], [-6.89, 0.34, 29.78], [-5.02, 3.87, 29.5], [-4.59, 1.26, 29.23], [-3.32, 4.2, 47.07], [-1.01, 2.87, 46.74], [-0.96, 0.37, 46.76], [-3.16, 1.59, 46.6], [-1.67, 1.6, 46.17], [-3.36, 4.19, 44.77], [-0.13, 4.22, 44.77], [-1.55, 1.59, 44.63], [-3.32, 4.2, 43.24], [-8.9, 0.35, 42.71], [-8.89, 2.86, 42.72], [-1.85, 4.2, 42.77], [-1.68, 1.6, 42.21], [-0.0, 4.2, 40.65], [-2.53, 0.25, 40.13], [-2.51, 2.95, 40.13], [-9.57, 1.61, 40.06], [-8.09, 1.6, 39.59], [-0.11, 4.2, 38.22], [-1.65, 1.6, 38.14], [-8.03, 1.6, 38.06], [-0.05, 4.21, 36.69], [-0.76, 2.95, 36.14], [-0.78, 0.25, 36.15], [-8.27, 4.2, 36.21], [-8.14, 1.6, 35.63], [-1.62, 1.6, 34.07], [-8.92, 0.33, 33.59], [-8.96, 3.02, 33.54], [-1.44, 4.33, 33.41], [-9.64, 4.3, 32.99], [-1.69, 2.13, 31.62], [-3.34, 4.05, 31.56], [-9.46, 4.38, 31.47], [-1.56, 1.72, 30.15], [-2.24, 0.36, 29.94], [-2.28, 2.75, 29.22], [-0.1, 1.71, 29.7], [-9.68, 4.53, 29.05]], "largest_force_eV_per_A": 0.075}, "run_times": ["structure search with the learned potential PET-MAD and D3 (174 atoms): 509 s on 16 vCPUs (AMD EPYC).", "r²SCAN+rVV10 potentials and edges of a bulk crystal in our DFT code, 2 runs (4 to 13 atoms): 4 to 6 s each on 16 vCPUs (AMD EPYC).", "HSE06 band edges of a bulk crystal in our DFT code, 2 runs (4 to 13 atoms): 11 to 13 s each on 16 vCPUs (AMD EPYC, Intel Xeon).", "r²SCAN+rVV10 relaxation of a slab in our DFT code, 3 runs (78 to 174 atoms): 44 to 492 s each on 16 vCPUs (AMD EPYC, Intel Xeon).", "r²SCAN+rVV10 single point of a slab in our DFT code, 3 runs (78 to 174 atoms): 23 to 101 s each on 16 vCPUs (AMD EPYC)."]}